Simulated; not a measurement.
{"reaction": "CH3C(O)OH + cyclo[OSiH2OSiH2OSiH2] → CH3C(O)OSiH2OSiH2OSiH2OH", "site": "cyclo[OSiH2OSiH2OSiH2] stands for a siloxane ring of three Si. The surface is silica.", "what": "Exchange, which opens the ring. It breaks H–O and Si–O, and makes H–O and Si–O.", "about": "In area-selective deposition, unwanted growth often starts at a few sites or flaws of the surface that should stay bare. This is one first reaction at such a site, of a precursor, a fragment of one, an inhibitor, a co-reactant or a by-product. The second reactant is a small molecule that stands for one site of a surface, and its other groups only cap the bonds that would go on into the solid. It's free in the gas, so it lacks the solid's stiffness, crowding and neighbouring sites, and a cap that bends round and binds can set a value or a trend. Each molecule is taken as a monomer, though some dimerise, as many of Al's do. The entropies and rates are those of two free molecules, so they don't give a chance of sticking to a surface. The reaction was listed by rule, so the same pair may react faster in another way, and its molecules may never have been made. A complex may be held by a cap, and needn't be the lowest. Formulas show which atoms were joined at the start, and no multiple bonds.", "method": {"program": "PySCF 2.15.1, in Gaussian basis sets with density fitting. Elements beyond Kr have scalar-relativistic core potentials, and lighter ones no relativity.", "search": "The learned potential OrbMol-v2 searched each molecule's shapes, conformers and spins. It sought the path from random guesses with the bonds half made, and by drawing the free molecules together, and followed each saddle down on both sides. Isomers of one complex are taken to interconvert freely.", "structures": "The lowest few forms of each molecule and the lowest path's saddles were relaxed in ωB97X-D3(BJ), in def2-TZVP with def2-SVP on C and H. So were that path's intermediates, and the reactants' complex and the deepest one where the potential binds them by over 34 kJ/mol, in one whole spin. That functional also gave the harmonic vibrations (by finite differences), the dipoles, the Mayer bond orders and the Hirshfeld charges, whose free atoms are spherical, spin-restricted Hartree–Fock ones.", "energies": "Single points on those structures in def2-TZVPD, with no counterpoise correction. ωB97M-V is the main method, and each molecule has the spin that is lowest in it. Open shells are unrestricted, and so is a singlet saddle, pair's complex or molecule with a partly filled d shell, where ωB97X-D3(BJ) finds that lower. Those states were tested for stability only in that functional, from which the others start. The d⁰ molecules of Cr, Ru and Os were tested too, unless a doubt says otherwise, but are taken as open shells only where all four functionals prefer that by 8 kJ/mol or more, since exact exchange favours it. Other singlet molecules are restricted and untested. r²SCAN has no exact exchange, and usually puts barriers too low. Spin–orbit coupling is left out, but for the levels of free O, OH and halogen atoms, which are from separate first-order PBE0 runs in our DFT code.", "CCSD(T)": "On restricted Hartree–Fock orbitals with a frozen core, in def2-TZVPP, plus MP2's change on going to def2-QZVPP. It isn't extrapolated to a complete basis. Transition metals' outer s and p shells, and the d shells of Ga to Br and In to I, are correlated in these valence bases with no counterpoise correction, which overbinds their saddles and complexes (by up to 26 kJ/mol, or 39%, in a few tests in MP2).", "thermal_terms": "Ideal gases at 1 bar, of rigid rotors with unscaled harmonic vibrations, each in one conformer. The entropy of modes under about 100 cm⁻¹ is damped by Grimme's formula. All the methods share these terms.", "rates": "Transition-state theory from the free reactants over each saddle, with Eckart's tunnelling. That is in series with their meeting, as hard spheres 5 Å across, and with the products' parting, by detailed balance with such a meeting (or for a single product, with its falling apart at kT/h). They're forward rates, in the limit of high pressure, with any complex in a steady state. An error of 10 kJ/mol changes one eightfold at 300 °C. The shared entropies' error can be tenfold too, and isn't in the spread."}, "known_errors": ["Against measurements on small molecules, ωB97M-V missed three of our five marks. Its reaction enthalpies are off by 7 kJ/mol on average (8%) in 27 cases with no transition metal, which passed, and by 20 (24%) in 14 with one, which missed. Its 16 rates of abstraction are off threefold on average, which passed. Its 12 other rates are off twentyfold, and their changes between like cases by 106%, which missed. The worst are its only two of transition metals: Ti(NMe2)4 with NH3 is ten million times too slow, for no known reason, and Fe(CO)4 with H2, which changes spin, 20,000 times too fast. Its 20 activation energies are off by 7 kJ/mol (42%), which missed. In that order CCSD(T), which lacks that Ti case, is off by 6%, 16%, elevenfold, eightfold and 21%. Four more cases have no calculated rate. Nearly all the rates are of silanes and germanes, and none is of Mo, W, Ru, Rh or Ir, nor of an exchange between centres, a silylation, an addition to an oxo or a transfer of O.", "In 47 random cases with a rate, most of them small, a separate search from other random starts gave one over ten times higher in 1 (2%), by 300,000 times, and over ten times lower in 2.", "DFT refines only the potential's lowest saddle for a stage, unless that fails. ", "No site's model was checked against a measurement on a surface. So a small difference between two sites may be chance."], "molecules": {"CH3C(O)OH": {"spin": "singlet", "reacting_bonds": ["H–O 0.97 Å, order 0.95"], "dipole_D": 1.77, "symmetry_number": 1}, "cyclo[OSiH2OSiH2OSiH2]": {"spin": "singlet", "reacting_bonds": ["Si–O 1.64 Å, order 1.11"], "charges_e": ["Si +0.51"], "dipole_D": 0.0, "symmetry_number": 6}, "CH3C(O)OSiH2OSiH2OSiH2OH": {"spin": "singlet", "reacting_bonds": ["H–O 0.97 Å, order 0.92", "Si–O 1.70 Å, order 0.96; summed over that group's 2 donor atoms, 1.02"], "charges_e": ["Si +0.49"], "dipole_D": 3.37, "symmetry_number": 1}}, "the_parted_bond_in_the_product": "H–O 2.01 Å, order 0.04", "reaction_enthalpy_at_298_K_kJ_mol": {"ωB97M-V": -25.8, "PW6B95-D3(BJ)": -21.9, "PBE0-D3(BJ)": -24.1, "r²SCAN-D4": -26.4, "CCSD(T)": -23.2, "range": "4.5 kJ/mol, 19% of their mean size", "signs": "agree"}, "of_which_zero_point_kJ_mol": 2.7, "reaction_entropy_at_298_K_J_mol_K": -145.3, "ωB97M-V_reaction_free_energy_at_1_bar_kJ_mol": {"100 °C": 28.9, "200 °C": 43.9, "300 °C": 58.8, "400 °C": 73.4}, "paths": [{"whole_spin": "singlet", "tries": 128, "path": "The lowest found. A lower one may exist.", "stages": [{"saddle_between": "the reactants' complex and the product, by descents on the potential, whose saddle is like this one", "imaginary_mode_cm-1": "134i", "enthalpy_over_the_free_reactants_at_298_K_kJ_mol": {"ωB97M-V": 50.0, "PW6B95-D3(BJ)": 51.8, "PBE0-D3(BJ)": 44.4, "r²SCAN-D4": 42.5, "CCSD(T)": 56.2, "range": "13.7 kJ/mol, 28% of their mean size", "signs": "agree"}, "of_which_zero_point_kJ_mol": 1.6, "entropy_at_298_K_J_mol_K": -175.5, "parting": ["H–O 1.42 Å, order 0.31", "Si–O 1.96 Å, order 0.56"], "forming": ["H–O 1.05 Å, order 0.71", "Si–O 1.80 Å, order 0.76"], "charge_on_the_first_reactants_atoms_e": 0.03, "structure_Å": "C 0.00 0.00 0.00; H 0.80 0.38 0.65; H -0.60 -0.70 0.60; H 0.43 -0.51 -0.87; C -0.87 1.15 -0.43; O -1.49 1.76 0.54; O -0.97 1.47 -1.63; H -2.00 2.44 -1.58; O -2.74 3.07 -1.17; Si -4.11 3.46 -2.06; H -5.15 2.45 -1.78; H -3.72 3.46 -3.48; O -4.59 4.94 -1.58; Si -4.44 5.43 -0.01; H -5.79 5.65 0.57; H -3.63 6.67 0.02; O -3.70 4.22 0.79; Si -2.24 3.39 0.69; H -2.20 3.14 2.15; H -1.15 4.31 0.30"}], "lowest_complexes_found": [{"what": "the reactants' complex", "enthalpy_over_the_free_reactants_at_298_K_kJ_mol": {"ωB97M-V": -29.8, "PW6B95-D3(BJ)": -29.5, "PBE0-D3(BJ)": -27.0, "r²SCAN-D4": -29.8, "range": "2.8 kJ/mol, 10% of their mean size", "signs": "agree"}, "entropy_at_298_K_J_mol_K": -158.2, "parting": ["H–O 0.98 Å, order 0.93", "Si–O 1.66 Å, order 1.04"], "forming": ["H–O 1.96 Å, order 0.05", "Si–O 3.16 Å, order 0.03"], "charge_on_the_first_reactants_atoms_e": 0.06}]}], "rates": {"°C": [100, 200, 300, 400], "log10_rate_constant_cm3_per_molecule_and_s": {"ωB97M-V": [-22.6, -21.0, -19.9, -19.1], "PW6B95-D3(BJ)": [-22.9, -21.2, -20.0, -19.2], "PBE0-D3(BJ)": [-21.8, -20.4, -19.4, -18.7], "r²SCAN-D4": [-21.6, -20.1, -19.2, -18.5], "CCSD(T)": [-23.5, -21.7, -20.4, -19.6], "range": [1.9, 1.6, 1.2, 1.1]}, "ωB97M-V_log10_chance_per_collision": [-13.1, -11.6, -10.5, -9.7], "ωB97M-V_limited_at_300_°C_by": "a saddle", "ωB97M-V_tunnelling_factor_at_the_highest_saddle": [1.0, 1.0, 1.0, 1.0]}, "run_times": ["search over shapes, conformers and spins, with the learned potential OrbMol-v2, 3 runs (8 to 20 atoms): 22 to 280 s each on 4 vCPUs (AMD EPYC, Intel Xeon).", "ωB97X-D3(BJ) relaxations and vibrations, and single points in four functionals, in PySCF (8 atoms): 142 s on 4 vCPUs (AMD EPYC).", "ωB97X-D3(BJ) relaxations and vibrations, and single points in four functionals, in PySCF (12 atoms): 376 s on 8 vCPUs (AMD EPYC).", "ωB97X-D3(BJ) relaxations and vibrations, and single points in four functionals, in PySCF (20 atoms): 1,689 s on 16 vCPUs (AMD EPYC).", "search for a reaction's path, with the learned potential OrbMol-v2, 2 runs (20 atoms): 561 to 606 s each on 16 vCPUs (AMD EPYC).", "ωB97X-D3(BJ) saddle search and vibrations, and single points in four functionals, in PySCF (20 atoms): 1,143 s on 16 vCPUs (AMD EPYC).", "ωB97X-D3(BJ) relaxation of a complex, its vibrations, and single points in four functionals, in PySCF (20 atoms): 2,410 s on 16 vCPUs (Intel Xeon).", "CCSD(T) in a triple-zeta basis, and MP2 in that and a quadruple-zeta one, in PySCF, 2 runs (20 atoms): 5,997 to 6,816 s each on 32 vCPUs (AMD EPYC).", "CCSD(T) in a triple-zeta basis, and MP2 in that and a quadruple-zeta one, in PySCF (8 atoms): 94 s on 8 vCPUs (AMD EPYC).", "CCSD(T) in a triple-zeta basis, and MP2 in that and a quadruple-zeta one, in PySCF (12 atoms): 672 s on 16 vCPUs (AMD EPYC)."]}